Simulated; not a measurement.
{"series": "Adsorption of fluorinating gases on amorphous HfO₂ with 6.7 OH per nm²", "what_changes": "the gas", "about": "These values are gathered from the members' own records, and the series may have further members that aren't given here. A pair of members is compared in the methods that have both. The methods disagree on it if two put it in opposite orders, each by more than any stated margin, and it's otherwise too close to tell if one is within that margin. Signs are counted likewise. A percentage is null where the mean size is within the margin. Agreement between methods doesn't show that they're right.", "quantities": [{"quantity": "adsorption energy, in eV", "methods_and_checks": ["Plane-wave PAW DFT, with one adsorbate in a periodic slab's cell. A learned potential proposed the poses, r²SCAN+rVV10 relaxed the best, and the other functionals took its lowest structure, which they relaxed again on metals and left as it was elsewhere, so another form may be lower in them. Each value is for the lowest structure found in which the adsorbate stays whole, counted from the clean slab and the free adsorbate, and is negative for binding. A member that reacted in every start, or in effect in its lowest structure, is missing. Reactions weren't searched for and no barrier was calculated, so a member with no remark on a lower product may be only metastable too. Members can also differ in their cell, as each one's coverage shows, and unlike surfaces in their slab's thickness and in how fully they're ended."], "members": [{"member": "HF", "note": "0.8 per nm²; H bonded to the surface's O at 1.25 Å, hydrogen-bonded, with 1 F–H bond much stretched; the search also met a lower product of a reaction, at -1.55 eV in r²SCAN+rVV10; its class is unchecked against measurements; its own record has a doubt", "r²SCAN+rVV10": -0.97, "rev-vdW-DF2": -0.91, "RPBE-D3": -0.76, "HSE06-D3": -0.95, "ωB97M-V": -0.81}, {"member": "NF3", "note": "0.8 per nm²; N bonded to the surface's Hf at 2.74 Å, reaching below the outermost atoms; its class is unchecked against measurements", "r²SCAN+rVV10": -0.5, "rev-vdW-DF2": -0.32, "RPBE-D3": -0.2, "HSE06-D3": -0.35, "ωB97M-V": -0.49}, {"member": "SF4", "note": "0.8 per nm²; F bonded to the surface's Hf at 2.34 Å, reaching below the outermost atoms; its class is unchecked against measurements", "r²SCAN+rVV10": -1.06, "rev-vdW-DF2": -0.8, "RPBE-D3": -0.53, "HSE06-D3": -0.79, "ωB97M-V": -0.98}, {"member": "SF6", "note": "0.8 per nm²; F partly bonded to the surface's Hf at 2.95 Å, reaching below the outermost atoms; its class is unchecked against measurements", "r²SCAN+rVV10": -0.48, "rev-vdW-DF2": -0.32, "RPBE-D3": -0.34, "HSE06-D3": -0.46, "ωB97M-V": -0.48}, {"member": "ClF3", "note": "0.8 per nm²; F bonded to the surface's Hf at 2.37 Å, hydrogen-bonded, reaching below the outermost atoms; the search also met a lower product of a reaction, at -3.24 eV in r²SCAN+rVV10; its class is unchecked against measurements", "r²SCAN+rVV10": -1.45, "rev-vdW-DF2": -1.37, "RPBE-D3": -1.12, "HSE06-D3": -1.09, "ωB97M-V": -0.91}, {"member": "XeF2", "note": "0.8 per nm²; F bonded to the surface's Hf at 2.46 Å, hydrogen-bonded, reaching below the outermost atoms; the search also met a lower product of a reaction, at -3.09 eV in r²SCAN+rVV10; its class is unchecked against measurements", "r²SCAN+rVV10": -0.74, "rev-vdW-DF2": -0.56, "RPBE-D3": -0.42, "HSE06-D3": -0.65, "ωB97M-V": -0.72}], "agreement": {"margin": 0.05, "all methods": {"on_each_member's_sign": {"agree": 6, "disagree": 0}, "on_each_pair's_order": {"agree": 12, "disagree": 2, "too_close_to_tell": 1}}, "rev-vdW-DF2 against r²SCAN+rVV10": {"on_each_member's_sign": {"agree": 6, "disagree": 0}, "on_each_pair's_order": {"agree": 13, "disagree": 1, "too_close_to_tell": 1}, "mean_difference": 0.153, "mean_absolute_difference_as_percent_of_the_mean_size": 17.7, "mean_absolute_difference_in_changes_between_members_as_percent_of_their_mean_size": 19.5}, "RPBE-D3 against r²SCAN+rVV10": {"on_each_member's_sign": {"agree": 6, "disagree": 0}, "on_each_pair's_order": {"agree": 13, "disagree": 1, "too_close_to_tell": 1}, "mean_difference": 0.305, "mean_absolute_difference_as_percent_of_the_mean_size": 35.2, "mean_absolute_difference_in_changes_between_members_as_percent_of_their_mean_size": 34.5}, "HSE06-D3 against r²SCAN+rVV10": {"on_each_member's_sign": {"agree": 6, "disagree": 0}, "on_each_pair's_order": {"agree": 13, "disagree": 1, "too_close_to_tell": 1}, "mean_difference": 0.152, "mean_absolute_difference_as_percent_of_the_mean_size": 17.5, "mean_absolute_difference_in_changes_between_members_as_percent_of_their_mean_size": 37.1}, "ωB97M-V against r²SCAN+rVV10": {"on_each_member's_sign": {"agree": 6, "disagree": 0}, "on_each_pair's_order": {"agree": 13, "disagree": 1, "too_close_to_tell": 1}, "mean_difference": 0.135, "mean_absolute_difference_as_percent_of_the_mean_size": 15.6, "mean_absolute_difference_in_changes_between_members_as_percent_of_their_mean_size": 47.5}}}]}